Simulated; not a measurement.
{"property": "nucleation of a metal on a surface: a small cluster, flat against heaped", "metal": "W", "atoms": 5, "substrate": "bare WC(0001), ending in W", "series": ["W clusters on bare WC(0001), ending in W, by the number of atoms", "Clusters of 5 atoms on bare WC(0001), ending in W, by the metal", "Clusters of 5 W atoms, by the substrate"], "slab": "The slab was cut from the bulk crystal, with 7 atomic layers, and W outermost on both sides. The lowest 3 are held at the bulk's places. Its cell has 84 atoms.", "method": "Plane-wave PAW DFT, with a dipole correction, a 3×3 k-mesh and 0.15 eV of Gaussian smearing, from which the energies are extrapolated to none. r²SCAN+rVV10 (cutoff 450 eV) chose the structures. RPBE (420 eV) and PBEsol (420 eV) relaxed those again wherever they give a value, with no wider search. All are on r²SCAN+rVV10's lattice. In the DFT code each final energy had a search for lower electronic states with collinear spins, which doesn't try every magnetic order. There is no spin–orbit, zero-point or thermal term, and no vibrations were calculated. The free atom is in each method's lowest state, which needn't be the real atom's.", "search": "The learned potentials PET-MAD-S v1.6.0 and PET-OMat-S v1.0.0 (with D3) and a third one relaxed 470 random, grown and altered starts, and any that split or came within 4.3 Å of its periodic image was dropped. r²SCAN+rVV10 at 450 eV on a 2×2 k-mesh shifted off Γ began to relax 20 of their low structures, and went on with 8, of which 3 had the full settings. A potential also chose some of the relaxations' steps, but every structure here ends on DFT's own forces (at most 0.06 eV/Å, or 0.08 in the other relaxed methods).", "definitions": "A cluster is heaped if an atom sits on top of others, or stands over 1.2 Å above one and clearly further from the slab, so an upright one counts. Any other is called flat, and can be tilted, puckered or even three-dimensional. Either may be a saddle. One under which a bond of the slab has parted counts apart, as reacted. Reactions, alloying and defects weren't searched for. But for their difference, the energies are of the lower of flat and heaped, and a positive binding is a gain.", "known_errors": "This method missed our own marks against measurements. In r²SCAN+rVV10, dimers' binding on metals had a median error of 47% (0.09 eV; always guessing the measured median gives 34%), too strong in 6 of 14, with the right sign in 10 of 11 changes over 0.1 eV. Lone atoms' binding, nearly all on metals, had a median error of 26% (0.53 eV; always guessing the measured median gives 15%), too strong in 21 of 26, with the right sign in 48 of 62 changes over 0.1 eV. Whether the flat cluster of six is the lower gave the observed wetting in 50 of 59 pairs, and wrongly said 'wets' in 9 and 'does not wet' in 0, while guessing that metals alone are wetted gets 50. No nitride, silica or passivated face was among these. A search of twice the effort from another seed, on 25 random pairs of this sort, ended over 0.1 eV lower for 8 of 129 structures and as much higher for 1 (by at most 1.2 eV, or 11% of that one's binding against free atoms). It found 6 forms that the first hadn't, and missed 3. With a denser mesh (and a metal one layer thicker) or a wider sheet, the binding per atom of 12 clusters of four against free atoms moved by at most 0.09 eV (2%). Heaped less flat moved by at most 0.11 eV (10% of its mean size), but for one case whose new search missed the lowest heap, by 2.0 eV.", "doubts": ["Some of these results are doubtful; see the notes after them."], "energies_eV": {"heaped less flat, for the whole cluster (positive if flat is lower)": {"r²SCAN+rVV10": 1.09, "RPBE": 0.84, "PBEsol": 1.01}, "binding per atom, against lone adatoms": {"r²SCAN+rVV10": 0.67, "RPBE": 0.6, "PBEsol": 0.73}, "binding of the last atom, against a lone adatom": {"r²SCAN+rVV10": 0.53, "RPBE": 0.41, "PBEsol": 0.67}, "energy per atom over the bulk metal": {"r²SCAN+rVV10": 1.55, "RPBE": 1.4, "PBEsol": 1.48}, "binding per atom, against free atoms": {"r²SCAN+rVV10": 6.8, "RPBE": 6.26, "PBEsol": 7.66}, "binding against two clusters, of 3 and 2 atoms": {"r²SCAN+rVV10": 1.82, "RPBE": 1.57, "PBEsol": 1.84}}, "agreement_on_the_sign": {"heaped less flat, for the whole cluster (positive if flat is lower)": "all 3 methods agree", "binding per atom, against lone adatoms": "all 3 methods agree"}, "structures_in_r²SCAN+rVV10": {"surface_cell_ang": [[10.07, 0.0], [-5.04, 8.72]], "flat": {"shape": "planar", "raised_atoms": 0, "distances_between_neighbours_ang": [2.51, 2.52, 2.52, 2.57, 2.6, 2.94, 3.17], "each_atom's_nearest_in_the_slab_ang": ["W 2.61, W 2.65, W 2.93", "W 2.55, W 2.61", "W 2.57, W 2.62", "W 2.56, W 2.62", "W 2.51, W 2.64, W 2.65"], "heights_over_the_clean_slab's_highest_atom_but_H_ang": [2.19, 2.11, 2.12, 2.14, 2.02], "largest_move_of_a_slab_atom_but_H_ang": 0.13, "bader_charge_e": -0.79, "atoms'_Hirshfeld_moments_muB": [0.3, 0.1, 0.0, 0.0, 0.3], "moment_of_the_cell_muB": 0.9, "work_function_eV": 3.77, "binding_within_the_cluster_lifted_off_and_frozen_eV": 14.14, "binding_of_that_frozen_cluster_to_the_slab_eV": 19.88, "distance_to_its_periodic_image_ang": 5.1, "atoms_from_its_middle_ang": ["W -0.34 -1.79 0.08", "W 2.02 -0.72 -0.01", "W -0.54 0.72 0.00", "W 1.81 1.77 0.03", "W -2.95 0.01 -0.10"], "nearest_slab_atoms_ang": ["W -4.42 -0.07 -2.14", "W 0.68 -0.12 -2.09", "W 3.21 1.37 -2.08", "W 3.24 -1.57 -2.16", "W -1.87 -1.45 -2.01", "W 0.64 2.83 -2.06", "W -1.96 1.47 -2.07", "W 0.69 -2.96 -2.06", "C -2.71 -0.04 -3.49"]}, "heaped": {"shape": "three-dimensional", "raised_atoms": 1, "distances_between_neighbours_ang": [2.49, 2.49, 2.49, 2.49, 2.84, 2.85, 2.85, 2.85], "each_atom's_nearest_in_the_slab_ang": ["W 2.48, W 2.68, W 2.81", "W 3.85", "W 2.55, W 2.67, W 2.79", "W 2.48, W 2.67, W 2.81", "W 2.55, W 2.66, W 2.79"], "heights_over_the_clean_slab's_highest_atom_but_H_ang": [2.06, 3.54, 2.09, 2.06, 2.09], "largest_move_of_a_slab_atom_but_H_ang": 0.09, "bader_charge_e": -0.35, "atoms'_Hirshfeld_moments_muB": [0.0, 0.0, 0.0, 0.0, 0.0], "moment_of_the_cell_muB": 0.0, "work_function_eV": 3.75, "binding_within_the_cluster_lifted_off_and_frozen_eV": 15.51, "binding_of_that_frozen_cluster_to_the_slab_eV": 17.42, "distance_to_its_periodic_image_ang": 6.3, "atoms_from_its_middle_ang": ["W -0.52 -1.94 -0.31", "W 0.01 -0.01 1.17", "W -1.94 0.53 -0.28", "W 1.95 -0.52 -0.31", "W 0.51 1.95 -0.28"], "nearest_slab_atoms_ang": ["W -1.30 -0.80 -2.36", "W 1.35 0.73 -2.36", "W -1.24 2.15 -2.28", "W 1.26 -2.18 -2.28", "W -3.79 0.72 -2.36", "W 1.28 3.64 -2.36", "W -1.25 -3.73 -2.34", "W 3.86 -0.78 -2.34"]}}, "lone_adatom": {"binding_against_the_free_atom_eV": {"r²SCAN+rVV10": 6.13, "RPBE": 5.65, "PBEsol": 6.94}, "in_r²SCAN+rVV10": {"each_atom's_nearest_in_the_slab_ang": ["W 2.52, W 2.52, W 2.52"], "heights_over_the_clean_slab's_highest_atom_but_H_ang": [1.89], "largest_move_of_a_slab_atom_but_H_ang": 0.04, "bader_charge_e": -0.18, "atoms'_Hirshfeld_moments_muB": [0.0], "moment_of_the_cell_muB": 0.0, "work_function_eV": 4.26}}, "free_atom's_unpaired_electrons": {"r²SCAN+rVV10": 6.0, "RPBE": 6.0, "PBEsol": 6.0}, "bulk_metal_cohesive_energy_eV": {"r²SCAN+rVV10": 8.35, "RPBE": 7.65, "PBEsol": 9.14}, "clean_slab_in_r²SCAN+rVV10": {"work_function_eV": 5.18}, "other_runs": "Those of the lone adatom, the clean slab and the other references are in this pair's record of two atoms, and each smaller cluster's in its own.", "notes_on_the_results": {"doubts": ["The program questioned the state or energy of the heaped cluster of 4 in r²SCAN+rVV10 (unconfirmed_state)."]}, "run_times": ["relaxations with a learned potential, and not DFT, 5 runs (89 atoms): 1 to 20 s each on one shared H100.", "search for a cluster's structures on the learned potential PET-MAD-S v1.6.0 (89 atoms): 534 s on 8 vCPUs (Intel Xeon).", "search for a cluster's structures on the learned potential PET-OMat-S v1.0.0 (89 atoms): 319 s on 8 vCPUs (Intel Xeon).", "r²SCAN+rVV10 points of a first look at a cluster, in the DFT code, 11 runs (89 atoms): 154 to 1,251 s each on 8 vCPUs (AMD EPYC, AMD EPYC 9755, Intel Xeon).", "r²SCAN+rVV10 points of a first look at a cluster (first steps chosen on PET-MAD-S v1.6.0, corrected to them), in the DFT code, 5 runs (89 atoms): 278 to 522 s each on 8 vCPUs (AMD EPYC, Intel Xeon).", "r²SCAN+rVV10 points of a first look at a cluster (first steps chosen on PET-OMat-S v1.0.0, corrected to them), in the DFT code, 4 runs (89 atoms): 223 to 636 s each on 8 vCPUs (AMD EPYC, AMD EPYC 9755).", "r²SCAN+rVV10 points that relax a cluster, in the DFT code, 2 runs (89 atoms): 692 to 697 s each on 8 vCPUs (AMD EPYC 9755, Intel Xeon).", "r²SCAN+rVV10 points that relax a cluster (first steps chosen on PET-OMat-S v1.0.0, corrected to them), in the DFT code (89 atoms): 489 s on 8 vCPUs (AMD EPYC).", "r²SCAN+rVV10 points that relax a cluster (first steps chosen on PET-MAD-S v1.6.0, corrected to them), in the DFT code, 2 runs (89 atoms): 116 to 447 s each on 8 vCPUs (AMD EPYC, AMD EPYC 9755).", "r²SCAN+rVV10 points that relax a cluster, with the search for lower states, in the DFT code, 2 runs (89 atoms): 1,717 to 2,657 s each on 16 vCPUs (AMD EPYC, Intel Xeon).", "r²SCAN+rVV10 points that relax a cluster, with the search for lower states (first steps chosen on PET-MAD-S v1.6.0, corrected to them), in the DFT code (89 atoms): 973 s on 16 vCPUs (Intel Xeon).", "RPBE points that relax a cluster, with the search for lower states, in the DFT code (89 atoms): 941 s on 16 vCPUs (Intel Xeon).", "PBEsol points that relax a cluster, with the search for lower states, in the DFT code (89 atoms): 546 s on 16 vCPUs (Intel Xeon 6975P-C).", "r²SCAN+rVV10 single points of a cluster lifted off its slab, with the search for lower states, in the DFT code, 2 runs (5 atoms): 631 to 673 s each on 8 vCPUs (AMD EPYC 9755, Intel Xeon).", "RPBE points that relax a cluster, with the search for lower states (first steps chosen on PET-MAD-S v1.6.0, corrected to them), in the DFT code (89 atoms): 447 s on 16 vCPUs (Intel Xeon).", "PBEsol points that relax a cluster, with the search for lower states (first steps chosen on PET-MAD-S v1.6.0, corrected to them), in the DFT code (89 atoms): 170 s on 16 vCPUs (AMD EPYC 9R45)."]}